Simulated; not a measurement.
{"material": "P4/nmm SnO(001) on I4₁/amd In₂S₃(001)", "family": "junctions of semiconductors and insulators", "design": {"substrate": "In2S3", "film": "SnO", "fit": 1}, "method": "One abrupt interface between two stoichiometric slabs in vacuum, at 0 K, with the film strained to the substrate. Indices are on the axes of each space group's standard setting. Each crystal was relaxed beforehand in r²SCAN+rVV10 in VASP. The learned potential PET-MAD ranked its faces and endings, and with D3 chose the arrangement, and but for magnetic metals and some other magnets set the film's thinning and inner displacements and each slab's far face, which DFT holds as they are. r²SCAN+rVV10 in our DFT code (PAW, 480 eV, dipole correction) relaxed up to 6 Å on each side of the interface, and the same atoms of each slab alone, for up to three pairs of endings. The values are those of the pair with the highest work of separation less the cost of its two cuts, which is the potential's less what the bare slabs gain in DFT. Band edges are those of the unstrained bulk crystals in HSE06, plus any spin–orbit shift from r²SCAN in VASP, lined up by the atoms' potentials in each slab's middle, and followed to the interface along any field there.", "check_against_measurements": {"summary": "The valence offsets were compared with published measurements on 103 pairs, whatever face was measured, and the conduction offsets on 40, many of them derived from measured gaps. They were 0.91 and 0.93 eV off (root mean square). Half of the valence offsets were within 0.38 eV, but 19 missed by over 1 eV, and the worst by 3.9 eV. Sorted afterwards, those with a face that is said to be made neutral by a partly filled plane, or with a warning of a field, did no better than predicting no change, and those with a gap of over 6 eV were about 1.2 eV off. The work and the dipole are unchecked. About a fifth of the library was added after this comparison: most of its magnets, ordered alloys and semimetals, every crystal of over 24 atoms, and those with Pr, Nd or a noble gas.", "properties": {"valence offset": {"bar": "missed, with a mean error in a change of 0.92 eV, against a bar of 0.35 and 1.76 for predicting no change", "least_change_taken_as_resolved": "0.95 eV"}, "conduction offset": {"bar": "missed, with a mean error in a change of 0.70 eV, against a bar of 0.35 and 1.42 for predicting no change", "least_change_taken_as_resolved": "0.95 eV"}}}, "known_limit": "Our DFT code often warns that a k-mesh, which is shifted off Γ, lacks the crystal's symmetry. For 107 bulk crystals with that warning, the HSE06 gaps were within 0.1 eV of VASP's. Its effect on the slabs is untested.", "warnings": ["Only those faces of In₂S₃ that have small cells were tried, so it may have one of lower energy.", "Nothing tests how far the two crystals would react in time, or whether this interface could be grown. Other faces, endings or oxygen contents can give very different values."], "caution": "Some of these results are doubtful; see the notes after them.", "substrate": {"formula": "In2S3", "space_group": "I4_1/amd", "lattice_lengths_A": [7.643, 7.643, 32.488], "face": "(001)", "cells_in_the_ending": 1, "outer_planes_before_relaxing": "In₂S₄, In at 1.3 Å, In₂S₄ at 2.8 Å", "on_the_relaxed_bare_face": "each element's outermost atom lies at a depth of 0.0 Å for S and 0.6 Å for In", "hse06_gap_eV": 1.93, "r2scan_rvv10_gap_without_spin_orbit_coupling_eV": 1.45, "spin_orbit_coupling_included": true, "bare_ionisation_energy_eV": 6.74, "bare_electron_affinity_eV": 4.81}, "film": {"formula": "SnO", "space_group": "P4/nmm", "lattice_lengths_A": [3.797, 3.797, 4.771], "face": "(001)", "cells_in_the_ending": 1, "outer_planes_before_relaxing": "Sn, O₂ at 1.2 Å, Sn at 2.3 Å", "on_the_relaxed_bare_face": "each element's outermost atom lies at a depth of 0.0 Å for Sn and 1.2 Å for O", "note": "The lattice lengths are the unstrained crystal's, and the bare levels the strained film's.", "hse06_gap_eV": 0.24, "r2scan_rvv10_gap_without_spin_orbit_coupling_eV": -0.01, "spin_orbit_coupling_included": true, "bare_ionisation_energy_eV": 4.34, "bare_electron_affinity_eV": 4.1}, "fit": "4 cells of SnO(001) on 1 of In₂S₃(001), with [010] along [010], in 58.4 Å² and 140 atoms; the film is strained by +0.6% and +0.6% in the plane and +0.2% along its normal", "values": {"valence_offset_eV": 1.49, "conduction_offset_eV": -0.2, "work_of_separation_J_per_m2": 0.54, "shortest_distance_across_A": 2.96, "interface_dipole_eV": -0.92, "alignment": "straddling (type I), with the lower conduction edge in SnO and the higher valence edge in SnO"}, "standard_errors": {}, "definitions": {"valence_offset_eV": "The film's valence edge less the substrate's.", "conduction_offset_eV": "The film's conduction edge less the substrate's.", "work_of_separation_J_per_m2": "The energy to part the interface into two relaxed slabs, with the film still strained.", "shortest_distance_across_A": "The shortest distance between an atom of the substrate and one of the film.", "interface_dipole_eV": "How far joining raises the film's levels against the substrate's, from where a common vacuum level puts them."}, "search": ["the learned potential PET-MAD, with D3's dispersion, relaxed 32 placings, and has a work of separation of 0.48 J/m² for this one", "In₂S₃ ends, before relaxing and in one cell of its face, in In₂S₄, In at 1.3 Å, In₂S₄ at 2.8 Å", "SnO ends, before relaxing and in one cell of its face, in Sn, O₂ at 1.2 Å, Sn at 2.3 Å"], "other_endings": [], "bonding": "shortest distance across 2.96 Å (Sn–In, the film's atom first); contacts within 1.17 times their covalent radii and 0.7 Å of both atoms' shortest: Sn–In 3.4 per nm² at 2.96 Å", "structure": {"cell_A": [[7.643, 0.0, 0.0], [0.0, 7.643, 0.0], [0.0, 0.0, 60.48]], "symbols": "S S In In S S In S S In In S S In S S In In S S S S In In S S In S S In In S S In S S In In S S S S In In S S In S S In In S S In S S In In S S Sn O O Sn Sn O O Sn Sn O O Sn Sn O O Sn Sn O O Sn Sn O O Sn Sn O O Sn Sn O O Sn Sn O O Sn Sn O O Sn Sn O O Sn Sn O O Sn Sn O O Sn Sn O O Sn Sn O O Sn Sn O O Sn Sn O O Sn Sn O O Sn Sn O O Sn Sn O O Sn", "substrate_atoms": 60, "positions_from_the_learned_potential_A": [[2.12, 3.82, 7.1], [5.52, 3.82, 7.1], [3.82, 5.73, 7.66], [3.82, 1.91, 7.66], [5.58, 7.64, 7.54], [2.06, 7.64, 7.54], [7.64, 3.82, 8.43], [3.82, 5.84, 10.19], [3.82, 1.8, 10.19], [5.81, 0.0, 10.07], [1.83, 7.64, 10.07], [0.0, 1.9, 10.08], [7.64, 5.74, 10.08], [3.82, 3.82, 11.57], [5.8, 0.0, 12.63], [1.84, 0.0, 12.63], [0.0, 1.76, 12.77], [0.0, 5.88, 12.77], [1.74, 3.82, 12.91], [5.9, 3.82, 12.91], [7.64, 2.08, 15.39], [7.64, 5.56, 15.39], [2.06, 3.82, 15.53], [5.58, 3.82, 15.53], [3.82, 5.66, 15.66], [3.82, 1.98, 15.66], [0.0, 0.0, 16.73], [1.96, 3.82, 18.18], [5.68, 3.82, 18.18], [3.82, 5.73, 18.21], [3.82, 1.91, 18.21], [5.68, 7.64, 18.24], [1.96, 7.64, 18.24], [0.0, 3.82, 19.69], [3.82, 5.8, 20.76], [3.82, 1.84, 20.76], [5.58, 0.0, 20.89], [2.06, 0.0, 20.89], [0.0, 1.74, 21.03], [0.0, 5.9, 21.03], [5.9, 7.64, 23.51], [1.74, 7.64, 23.51], [7.64, 2.06, 23.65], [7.64, 5.58, 23.65], [1.84, 3.82, 23.79], [5.8, 3.82, 23.79], [3.82, 0.0, 24.83], [0.0, 1.94, 26.31], [0.0, 5.7, 26.31], [1.87, 3.82, 26.33], [5.78, 3.82, 26.33], [3.82, 5.66, 26.3], [3.82, 1.99, 26.3], [7.64, 0.0, 27.9], [2.03, 3.82, 28.86], [5.62, 3.82, 28.86], [3.82, 5.7, 28.88], [3.82, 1.94, 28.88], [5.59, 0.0, 29.28], [2.05, 7.64, 29.28], [1.91, 3.82, 53.38], [7.64, 3.82, 52.23], [1.91, 1.91, 52.23], [7.64, 1.91, 51.08], [1.91, 3.82, 48.48], [0.0, 3.82, 47.34], [1.91, 1.91, 47.34], [0.0, 1.91, 46.19], [1.91, 3.82, 43.7], [0.0, 3.82, 42.56], [1.91, 1.91, 42.56], [0.0, 1.91, 41.41], [1.91, 3.82, 38.92], [0.0, 3.82, 37.78], [1.91, 1.91, 37.78], [0.0, 1.91, 36.63], [1.86, 3.82, 34.01], [7.64, 3.82, 32.85], [1.93, 1.92, 32.86], [7.64, 1.93, 31.6], [5.73, 3.82, 53.38], [3.82, 3.82, 52.23], [5.73, 1.91, 52.23], [3.82, 1.91, 51.08], [5.74, 3.82, 48.48], [3.82, 3.82, 47.34], [5.74, 1.91, 47.34], [3.82, 1.91, 46.19], [5.74, 3.82, 43.7], [3.82, 3.82, 42.56], [5.74, 1.91, 42.56], [3.82, 1.91, 41.41], [5.74, 3.82, 38.92], [3.82, 3.82, 37.78], [5.74, 1.91, 37.78], [3.82, 1.91, 36.63], [5.79, 3.82, 34.01], [3.82, 3.82, 32.93], [5.72, 1.92, 32.86], [3.82, 1.93, 31.83], [1.91, 0.0, 53.38], [7.64, 0.0, 52.23], [1.91, 5.73, 52.23], [7.64, 5.73, 51.08], [1.91, 7.64, 48.48], [0.0, 7.64, 47.34], [1.91, 5.73, 47.34], [0.0, 5.73, 46.19], [1.91, 7.64, 43.7], [0.0, 7.64, 42.56], [1.91, 5.73, 42.56], [0.0, 5.73, 41.41], [1.91, 7.64, 38.92], [0.0, 7.64, 37.78], [1.91, 5.73, 37.78], [0.0, 5.73, 36.63], [1.86, 0.0, 33.98], [7.64, 0.0, 32.8], [1.93, 5.73, 32.86], [7.64, 5.72, 31.6], [5.73, 0.0, 53.38], [3.82, 0.0, 52.23], [5.73, 5.73, 52.23], [3.82, 5.73, 51.08], [5.74, 7.64, 48.48], [3.82, 7.64, 47.34], [5.74, 5.73, 47.34], [3.82, 5.73, 46.19], [5.74, 7.64, 43.7], [3.82, 7.64, 42.56], [5.74, 5.73, 42.56], [3.82, 5.73, 41.41], [5.74, 7.64, 38.92], [3.82, 7.64, 37.78], [5.74, 5.73, 37.78], [3.82, 5.73, 36.63], [5.79, 0.0, 33.98], [3.82, 0.0, 32.87], [5.72, 5.73, 32.86], [3.82, 5.72, 31.83]], "relaxed_positions_A": [[2.12, 3.82, 7.1], [5.52, 3.82, 7.1], [3.82, 5.73, 7.66], [3.82, 1.91, 7.66], [5.58, 7.64, 7.54], [2.06, 7.64, 7.54], [7.64, 3.82, 8.43], [3.82, 5.84, 10.19], [3.82, 1.8, 10.19], [5.81, 0.0, 10.07], [1.83, 7.64, 10.07], [0.0, 1.9, 10.08], [7.64, 5.74, 10.08], [3.82, 3.82, 11.57], [5.8, 0.0, 12.63], [1.84, 0.0, 12.63], [0.0, 1.76, 12.77], [0.0, 5.88, 12.77], [1.74, 3.82, 12.91], [5.9, 3.82, 12.91], [7.64, 2.08, 15.39], [7.64, 5.56, 15.39], [2.06, 3.82, 15.53], [5.58, 3.82, 15.53], [3.82, 5.66, 15.66], [3.82, 1.98, 15.66], [0.0, 0.0, 16.73], [1.96, 3.82, 18.18], [5.68, 3.82, 18.18], [3.82, 5.73, 18.21], [3.82, 1.91, 18.21], [5.68, 7.64, 18.24], [1.96, 7.64, 18.24], [0.0, 3.82, 19.69], [3.82, 5.8, 20.76], [3.82, 1.84, 20.76], [5.58, 0.0, 20.89], [2.06, 0.0, 20.89], [0.0, 1.74, 21.03], [0.0, 5.9, 21.03], [5.9, 7.64, 23.51], [1.74, 7.64, 23.51], [7.64, 2.06, 23.65], [7.64, 5.58, 23.65], [1.84, 3.82, 23.79], [5.8, 3.82, 23.79], [3.82, 0.0, 24.84], [0.0, 1.95, 26.31], [-0.0, 5.7, 26.31], [1.87, 3.82, 26.33], [5.77, 3.82, 26.33], [3.82, 5.66, 26.31], [3.82, 1.99, 26.31], [7.64, 0.0, 27.89], [2.02, 3.82, 28.88], [5.63, 3.82, 28.88], [3.82, 5.69, 28.9], [3.82, 1.95, 28.9], [5.59, 0.0, 29.28], [2.06, 7.64, 29.28], [1.91, 3.83, 53.28], [7.64, 3.83, 52.12], [1.9, 1.92, 52.12], [7.64, 1.92, 50.98], [1.91, 3.82, 48.37], [-0.0, 3.82, 47.23], [1.91, 1.91, 47.23], [-0.0, 1.91, 46.08], [1.91, 3.82, 43.59], [-0.0, 3.82, 42.45], [1.91, 1.91, 42.45], [-0.0, 1.91, 41.3], [1.91, 3.82, 38.81], [-0.0, 3.82, 37.67], [1.91, 1.91, 37.67], [-0.0, 1.91, 36.52], [1.86, 3.82, 34.05], [7.64, 3.82, 32.89], [1.93, 1.92, 32.9], [7.64, 1.92, 31.64], [5.73, 3.83, 53.28], [3.81, 3.83, 52.12], [5.73, 1.92, 52.12], [3.82, 1.92, 50.98], [5.73, 3.82, 48.37], [3.82, 3.82, 47.23], [5.73, 1.91, 47.23], [3.82, 1.91, 46.08], [5.73, 3.82, 43.59], [3.82, 3.82, 42.45], [5.73, 1.91, 42.45], [3.82, 1.91, 41.3], [5.73, 3.82, 38.81], [3.82, 3.82, 37.67], [5.73, 1.91, 37.67], [3.82, 1.91, 36.52], [5.78, 3.82, 34.05], [3.82, 3.82, 32.95], [5.71, 1.92, 32.9], [3.82, 1.93, 31.87], [1.91, 0.01, 53.28], [7.64, 0.01, 52.12], [1.9, 5.74, 52.12], [7.64, 5.74, 50.98], [1.91, 7.65, 48.37], [-0.0, 7.64, 47.23], [1.91, 5.74, 47.23], [-0.0, 5.73, 46.08], [1.91, 7.65, 43.59], [-0.0, 7.64, 42.45], [1.91, 5.74, 42.45], [-0.0, 5.73, 41.3], [1.91, 7.65, 38.81], [-0.0, 7.64, 37.67], [1.91, 5.74, 37.67], [-0.0, 5.73, 36.52], [1.86, 0.0, 34.01], [7.64, 0.0, 32.84], [1.93, 5.73, 32.9], [7.64, 5.72, 31.64], [5.73, 0.01, 53.28], [3.81, 0.01, 52.12], [5.73, 5.74, 52.12], [3.82, 5.74, 50.98], [5.73, 7.65, 48.37], [3.82, 7.64, 47.23], [5.73, 5.74, 47.23], [3.82, 5.73, 46.08], [5.73, 7.65, 43.59], [3.82, 7.64, 42.45], [5.73, 5.74, 42.45], [3.82, 5.73, 41.3], [5.73, 7.65, 38.81], [3.82, 7.64, 37.67], [5.73, 5.74, 37.67], [3.82, 5.73, 36.52], [5.78, 0.0, 34.01], [3.82, 0.0, 32.89], [5.72, 5.73, 32.9], [3.82, 5.72, 31.87]], "largest_force_eV_per_A": 0.044}, "notes_on_the_results": {"warnings": ["r²SCAN all but closes SnO's gap, so its edges are less sure."]}, "run_times": ["structure search with the learned potential PET-MAD and D3 (140 atoms): 287 s on 16 vCPUs (AMD EPYC).", "r²SCAN+rVV10 potentials and edges of a bulk crystal in our DFT code, 2 runs (4 to 40 atoms): 7 to 16 s each on 16 vCPUs (AMD EPYC, Intel Xeon).", "HSE06 band edges of a bulk crystal in our DFT code (40 atoms): 16 s on 60 vCPUs (AMD EPYC).", "HSE06 band edges of a bulk crystal in our DFT code (4 atoms): 8 s on 16 vCPUs (AMD EPYC).", "r²SCAN+rVV10 relaxation of a slab in our DFT code, 3 runs (60 to 140 atoms): 20 to 408 s each on 16 vCPUs (AMD EPYC, Intel Xeon).", "r²SCAN+rVV10 single point of a slab in our DFT code, 3 runs (60 to 140 atoms): 41 to 298 s each on 16 vCPUs (AMD EPYC, Intel Xeon)."]}